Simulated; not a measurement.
{"property": "nucleation of a metal on a surface: a small cluster, flat against heaped", "metal": "Ti", "atoms": 5, "substrate": "bare α-Al₂O₃(0001)", "series": ["Ti clusters on bare α-Al₂O₃(0001), by the number of atoms", "Clusters of 5 atoms on bare α-Al₂O₃(0001), by the metal", "Clusters of 5 Ti atoms, by the substrate"], "slab": "The slab was cut from the bulk crystal, with 4 Al–O₃–Al layers, of which the lowest is held. Its back is bare and relaxed. Its cell has 140 atoms.", "method": "Plane-wave PAW DFT, with a dipole correction, a 2×2 k-mesh and 0.03 eV of Gaussian smearing, from which the energies are extrapolated to none. r²SCAN+rVV10 (cutoff 570 eV) chose the structures. PBEsol (510 eV) and rev-vdW-DF2 (510 eV) relaxed those again wherever they give a value, with no wider search. All are on r²SCAN+rVV10's lattice. In the DFT code each final energy had a search for lower electronic states with collinear spins, which doesn't try every magnetic order. There is no spin–orbit, zero-point or thermal term, and no vibrations were calculated. The free atom is in each method's lowest state, which needn't be the real atom's.", "search": "The learned potentials PET-MAD-S v1.6.0 and PET-OMat-S v1.0.0 (with D3) and a third one relaxed 470 random, grown and altered starts, and any that split or came within 4.3 Å of its periodic image was dropped. r²SCAN+rVV10 at 450 eV on a 1×1 k-mesh shifted off Γ began to relax 21 of their low structures, and went on with 10, of which 4 had the full settings. A potential also chose some of the relaxations' steps, but every structure here ends on DFT's own forces (at most 0.06 eV/Å, or 0.08 in the other relaxed methods).", "definitions": "A cluster is heaped if an atom sits on top of others, or stands over 1.2 Å above one and clearly further from the slab, so an upright one counts. Any other is called flat, and can be tilted, puckered or even three-dimensional. Either may be a saddle. One under which a bond of the slab has parted counts apart, as reacted. Reactions, alloying and defects weren't searched for. But for their difference, the energies are of the lower of flat and heaped, and a positive binding is a gain.", "known_errors": "This method missed our own marks against measurements. In r²SCAN+rVV10, dimers' binding on metals had a median error of 47% (0.09 eV; always guessing the measured median gives 34%), too strong in 6 of 14, with the right sign in 10 of 11 changes over 0.1 eV. Lone atoms' binding, nearly all on metals, had a median error of 26% (0.53 eV; always guessing the measured median gives 15%), too strong in 21 of 26, with the right sign in 48 of 62 changes over 0.1 eV. Whether the flat cluster of six is the lower gave the observed wetting in 50 of 59 pairs, and wrongly said 'wets' in 9 and 'does not wet' in 0, while guessing that metals alone are wetted gets 50. No nitride, silica or passivated face was among these. A search of twice the effort from another seed, on 25 random pairs of this sort, ended over 0.1 eV lower for 8 of 129 structures and as much higher for 1 (by at most 1.2 eV, or 11% of that one's binding against free atoms). It found 6 forms that the first hadn't, and missed 3. With a denser mesh (and a metal one layer thicker) or a wider sheet, the binding per atom of 12 clusters of four against free atoms moved by at most 0.09 eV (2%). Heaped less flat moved by at most 0.11 eV (10% of its mean size), but for one case whose new search missed the lowest heap, by 2.0 eV.", "energies_eV": {"binding per atom, against lone adatoms": {"r²SCAN+rVV10": 0.6, "PBEsol": 0.98, "rev-vdW-DF2": 0.85}, "binding of the last atom, against a lone adatom": {"r²SCAN+rVV10": 0.81, "PBEsol": 0.93, "rev-vdW-DF2": 0.97}, "energy per atom over the bulk metal": {"r²SCAN+rVV10": 0.9, "PBEsol": 1.23, "rev-vdW-DF2": 1.05}, "binding per atom, against free atoms": {"r²SCAN+rVV10": 3.97, "PBEsol": 4.59, "rev-vdW-DF2": 4.34}, "binding against two clusters, of 3 and 2 atoms": {"r²SCAN+rVV10": 0.73, "PBEsol": 1.06, "rev-vdW-DF2": 1.19}}, "agreement_on_the_sign": {"binding per atom, against lone adatoms": "all 3 methods agree"}, "structures_in_r²SCAN+rVV10": {"surface_cell_ang": [[12.58, 0.0], [-6.29, 10.89]], "flat": {"shape": "planar", "raised_atoms": 0, "distances_between_neighbours_ang": [2.64, 2.64, 2.78, 2.89], "each_atom's_nearest_in_the_slab_ang": ["O 2.13, O 2.14, O 2.17", "O 2.10, O 2.17, O 2.35", "O 2.08, O 2.15, O 2.20", "O 2.10, O 2.12, O 2.19", "O 2.14, O 2.16, O 2.32"], "heights_over_the_clean_slab's_highest_atom_but_H_ang": [1.43, 1.47, 1.42, 1.38, 1.49], "largest_move_of_a_slab_atom_but_H_ang": 0.59, "bader_charge_e": 4.9, "atoms'_Hirshfeld_moments_muB": [1.7, 1.4, 1.6, 1.5, 1.7], "moment_of_the_cell_muB": 8.0, "highest_filled_and_lowest_empty_level_on_the_mesh_from_the_vacuum_eV": [-4.35, -3.89], "binding_within_the_cluster_lifted_off_and_frozen_eV": 4.96, "binding_of_that_frozen_cluster_to_the_slab_eV": 14.9, "distance_to_its_periodic_image_ang": 4.7, "atoms_from_its_middle_ang": ["Ti 0.93 1.09 -0.01", "Ti 2.74 -1.03 0.04", "Ti 1.93 -3.54 -0.02", "Ti -3.67 2.73 -0.06", "Ti -1.94 0.74 0.05"], "nearest_slab_atoms_ang": ["O 3.18 -4.03 -1.61", "O 4.12 -1.31 -1.52", "O -4.73 1.81 -1.62", "O -3.85 4.14 -1.63", "O 2.26 0.58 -1.60", "O -2.89 -0.37 -1.52", "O -0.31 0.24 -1.53", "O 0.71 -4.43 -1.55", "O -2.19 2.15 -1.57", "O 0.65 2.59 -1.55", "O 1.61 -1.99 -1.55", "Al -1.81 0.65 -2.61", "Al 2.70 -0.90 -2.62", "Al 4.48 -2.99 -0.88", "Al -4.50 0.18 -0.89", "Al -5.41 4.79 -0.88", "Al 0.01 -1.44 -0.84", "Al 3.59 1.71 -0.87", "Al -0.89 3.24 -0.86", "Al -3.64 2.74 -2.94", "Al 0.90 1.19 -2.90", "Al 1.82 -3.55 -2.91"]}, "heaped": {"shape": "three-dimensional", "raised_atoms": 3, "distances_between_neighbours_ang": [2.35, 2.48, 2.66, 2.68, 2.69, 2.7, 2.74, 2.81, 2.94], "each_atom's_nearest_in_the_slab_ang": ["O 2.05, O 2.07, O 2.17", "Al 3.07", "Al 3.09", "O 2.19, O 2.20, O 2.20", "Al 3.07"], "heights_over_the_clean_slab's_highest_atom_but_H_ang": [1.3, 3.37, 3.35, 1.47, 3.36], "largest_move_of_a_slab_atom_but_H_ang": 0.58, "bader_charge_e": 2.32, "atoms'_Hirshfeld_moments_muB": [-0.2, 1.4, -1.8, 1.2, 1.2], "moment_of_the_cell_muB": 2.0, "highest_filled_and_lowest_empty_level_on_the_mesh_from_the_vacuum_eV": [-3.28, -2.6], "binding_within_the_cluster_lifted_off_and_frozen_eV": 9.97, "binding_of_that_frozen_cluster_to_the_slab_eV": 8.32, "distance_to_its_periodic_image_ang": 8.8, "atoms_from_its_middle_ang": ["Ti -0.50 0.58 -1.27", "Ti 1.22 0.46 0.80", "Ti -1.51 1.53 0.78", "Ti 1.33 -1.46 -1.10", "Ti -0.53 -1.11 0.79"], "nearest_slab_atoms_ang": ["O -0.65 1.97 -2.78", "O -1.52 -0.39 -2.79", "O 1.01 -0.01 -2.72", "O 2.81 -1.94 -2.65", "O 0.30 -2.54 -2.71", "Al 1.37 -1.50 -3.75", "Al -2.21 2.60 -2.03", "Al -1.28 -2.02 -2.04", "Al -0.42 0.56 -4.09", "Al 2.33 1.09 -2.00"]}}, "lone_adatom": {"binding_against_the_free_atom_eV": {"r²SCAN+rVV10": 3.37, "PBEsol": 3.62, "rev-vdW-DF2": 3.48}, "in_r²SCAN+rVV10": {"each_atom's_nearest_in_the_slab_ang": ["O 2.09, O 2.10, O 2.13"], "heights_over_the_clean_slab's_highest_atom_but_H_ang": [1.34], "largest_move_of_a_slab_atom_but_H_ang": 0.63, "bader_charge_e": 1.13, "atoms'_Hirshfeld_moments_muB": [1.8], "moment_of_the_cell_muB": 2.0, "highest_filled_and_lowest_empty_level_on_the_mesh_from_the_vacuum_eV": [-3.88, -2.63]}}, "free_atom's_unpaired_electrons": {"r²SCAN+rVV10": 4.0, "PBEsol": 4.0, "rev-vdW-DF2": 3.5, "HSE06+D3(BJ)": 2.0}, "bulk_metal_cohesive_energy_eV": {"r²SCAN+rVV10": 4.88, "PBEsol": 5.82, "rev-vdW-DF2": 5.38}, "clean_slab_in_r²SCAN+rVV10": {"band_edges_from_the_vacuum_on_a_3x3_mesh_through_Gamma_eV": [-6.64, -1.28]}, "other_runs": "Those of the lone adatom, the clean slab and the other references are in this pair's record of two atoms, and each smaller cluster's in its own.", "notes_on_the_results": {"doubts": ["With 5 Ti, a heaped structure that was about 0.8 eV lower on the rough settings didn't keep that form as it was relaxed further. So the heaped one that is left lies high, and the energies that would rest on it are left out."]}, "run_times": ["relaxations with a learned potential, and not DFT, 5 runs (145 atoms): 1 to 27 s each on one shared H100.", "search for a cluster's structures on the learned potential PET-MAD-S v1.6.0 (145 atoms): 1,304 s on 8 vCPUs (AMD EPYC).", "search for a cluster's structures on the learned potential PET-OMat-S v1.0.0 (145 atoms): 775 s on 8 vCPUs (AMD EPYC).", "r²SCAN+rVV10 points of a first look at a cluster, in the DFT code, 13 runs (145 atoms): 176 to 320 s each on 8 vCPUs (AMD EPYC).", "r²SCAN+rVV10 points of a first look at a cluster (first steps chosen on PET-OMat-S v1.0.0, corrected to them), in the DFT code, 4 runs (145 atoms): 167 to 391 s each on 8 vCPUs (AMD EPYC).", "r²SCAN+rVV10 points of a first look at a cluster (first steps chosen on PET-MAD-S v1.6.0, corrected to them), in the DFT code, 4 runs (145 atoms): 194 to 273 s each on 8 vCPUs (AMD EPYC).", "r²SCAN+rVV10 points that relax a cluster, in the DFT code, 7 runs (145 atoms): 307 to 2,090 s each on 8 vCPUs (AMD EPYC).", "r²SCAN+rVV10 points that relax a cluster (first steps chosen on PET-MAD-S v1.6.0, corrected to them), in the DFT code (145 atoms): 233 s on 8 vCPUs (AMD EPYC).", "r²SCAN+rVV10 points that relax a cluster (first steps chosen on PET-OMat-S v1.0.0, corrected to them), in the DFT code, 2 runs (145 atoms): 257 to 388 s each on 8 vCPUs (AMD EPYC).", "r²SCAN+rVV10 points that relax a cluster, with the search for lower states, in the DFT code, 3 runs (145 atoms): 1,475 to 6,286 s each on 16 vCPUs (AMD EPYC).", "r²SCAN+rVV10 points that relax a cluster, with the search for lower states (first steps chosen on PET-OMat-S v1.0.0, corrected to them), in the DFT code (145 atoms): 2,803 s on 16 vCPUs (AMD EPYC).", "PBEsol points that relax a cluster, with the search for lower states, in the DFT code, 2 runs (145 atoms): 1,199 to 2,852 s each on 16 vCPUs (AMD EPYC).", "rev-vdW-DF2 points that relax a cluster, with the search for lower states, in the DFT code, 2 runs (145 atoms): 1,444 to 2,806 s each on 16 vCPUs (AMD EPYC, AMD EPYC 9R45).", "r²SCAN+rVV10 single points of a cluster lifted off its slab, with the search for lower states, in the DFT code, 2 runs (5 atoms): 1,100 to 1,412 s each on 8 vCPUs (AMD EPYC, Intel Xeon)."]}